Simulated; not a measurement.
{"formula": "Pd8SiP2", "space_group": "C2/m", "property": "orbital make-up of the electronic states", "method": {"name": "r²SCAN, with Löwdin's projections of the states", "program": "our DFT code", "known_error": "In our tests on 61 crystals, our DFT code and VASP agreed within 0.05 eV on a centre and 1 point on a share nine times in ten, but another choice of orbitals often changes a share by 10 to 60% of itself, and typically moves a centre by 0.1 eV, or by 0.3 for an early metal's d and 0.7 for a metal's p."}, "notes": ["Our DFT code projects the states on free atoms' orbitals, made orthogonal by Löwdin's method, and our own script averages over energy, so counts and shares are approximate.", "A shell's centre is the mean energy of the middle 80% of its filled states, over all its element's atoms, and its marks are the means around their 10% and 90% points. Its count includes its share of the bonds, so a formally empty shell has one too.", "Energies are from the Fermi level, and states are counted down to −12 eV, or −17 for Si 3p and P 3p. A shell may have gaps between its marks, so its centre is a mean and needn't be a level. Weight in a distant band can pull a mark far out, and the centre too.", "Densities of states are of both spins, and are converged to about 5%, except beside narrow peaks and in dips. Those at the Fermi level are averaged over about 0.1 eV, so beside a steep edge they take in its tail.", "The rest of the states lies in shells that aren't named, such as most elements' outer s, or in no orbital, as between the atoms. Most metals' empty p shells aren't projected on, so their neighbours' counts and shares take in part of that weight."], "structure": {"cell": {"a": 14.422, "b": 4.037, "c": 5.839, "beta": 111.47}, "sites": [["Pd", "4i", 0.0895, 0, 0.4572], ["Pd", "4i", 0.1767, 0, 0.9752], ["Pd", "4i", 0.3045, 0, 0.6798], ["Pd", "4i", 0.4648, 0, 0.1936], ["Si", "2a", 0, 0, 0], ["P", "4i", 0.327, 0, 0.3128]], "relaxed_in": "r²SCAN", "starting_structure": "a guess, made by putting other elements into a known structure and scaling its cell"}, "values": {"filled_shells": {"Pd 4d": {"electrons_per_atom": 9.2, "centre_eV": -3.35, "lower_mark_eV": -5.7, "upper_mark_eV": -1.4}, "Si 3p": {"electrons_per_atom": 2.8, "centre_eV": -4.31, "lower_mark_eV": -6.4, "upper_mark_eV": -0.9}, "P 3p": {"electrons_per_atom": 3.4, "centre_eV": -5.42, "lower_mark_eV": -7.1, "upper_mark_eV": -1.1}}, "states_at_the_fermi_level_per_eV_per_atom": 0.35, "mean_states_per_eV_per_atom_in_ranges_from_the_fermi_level": {"−1.5 to 0 eV": 0.68, "−0.3 to 0 eV": 0.37, "0 to 0.3 eV": 0.33, "0 to 1.5 eV": 0.34}, "shares_at_the_fermi_level_percent": {"Pd 4d": 52, "P 3p": 22, "Si 3p": 9, "the rest": 17}, "states_at_the_fermi_level_per_eV_per_atom_of_its_element": {"Pd 4d": 0.25, "Si 3p": 0.34, "P 3p": 0.42}}, "ground_state": {"method": "r²SCAN", "program": "our DFT code", "energy_above_hull_meV_per_atom": 42, "magnetic_order": "none"}, "notes_on_the_results": {"notes": ["Within 1.5 eV of the Fermi level the density of states, per eV and atom and averaged over about 0.1 eV, is highest (1.39) at the lower end of that range. Within 1.5 eV of the Fermi level it is lowest (0.19) at +0.55 eV."]}, "run_times": {"this_property": ["Our DFT code, r²SCAN single point with density of states (11 atoms, 567 k-points, 3,468-point k-mesh for the density of states): 69 s on 16 vCPUs (AMD EPYC)."]}}